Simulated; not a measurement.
{"reaction": "Pt(CH3)2(cod) + (CH3)3CNH2 → Pt((CH3)3CNH)(CH3)(cod) + CH4", "what": "Protolysis in the gas: the (CH3)3CNH of (CH3)3CNH2 takes the place of CH3 on Pt, and that leaves with its H.", "abbreviations": {"cod": "1,5-cyclooctadiene, C8H12"}, "about": "One reaction of two uncharged molecules in the gas. The first is a precursor for atomic layer or chemical vapour deposition, a fragment of one or the product of its earlier exchanges, and the other a co-reactant, etchant, by-product or radical that it may meet. Such reactions run where doses overlap, and are only analogues of those on a surface. The reaction was listed by rule, so the same pair may react faster in another way, and its molecules may never have been made. Each is taken as a monomer, though some, such as BH3 and many of Al's, dimerise. Formulas show which atoms are joined, and no multiple bonds.", "method": {"program": "PySCF 2.15.1, in Gaussian basis sets with density fitting. Elements beyond Kr have scalar-relativistic core potentials, and lighter ones no relativity.", "search": "The learned potential OrbMol-v2 searched each molecule's shapes, conformers and spins. It sought the path from random guesses with the bonds half made, and by drawing the free molecules together, and followed each saddle down on both sides. Isomers of one complex are taken to interconvert freely.", "structures": "The lowest few forms of each molecule and the lowest path's saddles were relaxed in ωB97X-D3(BJ), in def2-TZVP with def2-SVP on C and H. So were that path's intermediates, and the reactants' complex and the deepest one where the potential binds them by over 34 kJ/mol, in one whole spin. That functional also gave the harmonic vibrations (by finite differences), the dipoles, the Mayer bond orders and the Hirshfeld charges, whose free atoms are spherical, spin-restricted Hartree–Fock ones.", "energies": "Single points on those structures in def2-TZVPD, with no counterpoise correction. ωB97M-V is the main method, and each molecule has the spin that is lowest in it. Open shells are unrestricted, and so is a singlet saddle, pair's complex or molecule with a partly filled d shell, where ωB97X-D3(BJ) finds that lower. Those states were tested for stability only in that functional, from which the others start. The d⁰ molecules of Cr, Ru and Os were tested too, unless a doubt says otherwise, but are taken as open shells only where all four functionals prefer that by 8 kJ/mol or more, since exact exchange favours it. Other singlet molecules are restricted and untested. r²SCAN has no exact exchange, and usually puts barriers too low. Spin–orbit coupling is left out, but for the levels of free O, OH and halogen atoms, which are from separate first-order PBE0 runs in our DFT code.", "thermal_terms": "Ideal gases at 1 bar, of rigid rotors with unscaled harmonic vibrations, each in one conformer. The entropy of modes under about 100 cm⁻¹ is damped by Grimme's formula. All the methods share these terms.", "rates": "Transition-state theory from the free reactants over each saddle, with Eckart's tunnelling. That is in series with their meeting, as hard spheres 5 Å across, and with the products' parting, by detailed balance with such a meeting (or for a single product, with its falling apart at kT/h). They're forward rates, in the limit of high pressure, with any complex in a steady state. An error of 10 kJ/mol changes one eightfold at 300 °C. The shared entropies' error can be tenfold too, and isn't in the spread."}, "known_errors": ["Against measurements on small molecules, ωB97M-V missed three of our five marks. Its reaction enthalpies are off by 7 kJ/mol on average (8%) in 27 cases with no transition metal, which passed, and by 20 (24%) in 14 with one, which missed. Its 16 rates of abstraction are off threefold on average, which passed. Its 12 other rates are off twentyfold, and their changes between like cases by 106%, which missed. The worst are its only two of transition metals: Ti(NMe2)4 with NH3 is ten million times too slow, for no known reason, and Fe(CO)4 with H2, which changes spin, 20,000 times too fast. Its 20 activation energies are off by 7 kJ/mol (42%), which missed. In that order CCSD(T), which lacks that Ti case, is off by 6%, 16%, elevenfold, eightfold and 21%. Four more cases have no calculated rate. Nearly all the rates are of silanes and germanes, and none is of Mo, W, Ru, Rh or Ir, nor of an exchange between centres, a silylation, an addition to an oxo or a transfer of O.", "In 47 random cases with a rate, most of them small, a separate search from other random starts gave one over ten times higher in 1 (2%), by 300,000 times, and over ten times lower in 2.", "DFT refines only the potential's lowest saddle for a stage, unless that fails. "], "molecules": {"Pt(CH3)2(cod)": {"spin": "singlet", "reacting_bonds": ["Pt–C 2.06 Å, order 0.93"], "charges_e": ["Pt +0.36"], "dipole_D": 3.82, "symmetry_number": 2}, "(CH3)3CNH2": {"spin": "singlet", "reacting_bonds": ["H–N 1.02 Å, order 0.99"], "dipole_D": 1.29, "symmetry_number": 1}, "Pt((CH3)3CNH)(CH3)(cod)": {"spin": "singlet", "reacting_bonds": ["Pt–N 1.99 Å, order 0.81"], "charges_e": ["Pt +0.41"], "dipole_D": 3.34, "symmetry_number": 1}, "CH4": {"spin": "singlet", "reacting_bonds": ["H–C 1.10 Å, order 1.00"], "dipole_D": 0.0, "symmetry_number": 12}}, "reaction_enthalpy_at_298_K_kJ_mol": {"ωB97M-V": -0.3, "PW6B95-D3(BJ)": -6.7, "PBE0-D3(BJ)": -3.3, "r²SCAN-D4": -9.0, "range": "8.7 kJ/mol, of values near zero", "signs": "too near zero to tell"}, "of_which_zero_point_kJ_mol": -1.9, "reaction_entropy_at_298_K_J_mol_K": -48.5, "ωB97M-V_reaction_free_energy_at_1_bar_kJ_mol": {"100 °C": 18.3, "200 °C": 24.0, "300 °C": 29.8, "400 °C": 35.8}, "paths": [{"whole_spin": "singlet", "tries": 184, "path": "The lowest found. A lower one may exist.", "stages": [{"imaginary_mode_cm-1": "1612i", "enthalpy_over_the_free_reactants_at_298_K_kJ_mol": {"ωB97M-V": 161.2, "PW6B95-D3(BJ)": 161.2, "PBE0-D3(BJ)": 149.6, "r²SCAN-D4": 145.9, "range": "15.3 kJ/mol, 10% of their mean size", "signs": "agree"}, "of_which_zero_point_kJ_mol": -7.8, "entropy_at_298_K_J_mol_K": -194.5, "parting": ["Pt–C 2.49 Å, order 0.45", "H–N 1.32 Å, order 0.35"], "forming": ["Pt–N 2.21 Å, order 0.43", "H–C 1.41 Å, order 0.51"], "other_bonds_between_the_two": ["Pt–H 2.06 Å, order 0.14"], "charge_on_the_first_reactants_atoms_e": 0.09, "structure_Å": "Pt 0.00 0.00 0.00; C 0.28 -0.79 -2.34; H -0.47 -1.52 -1.97; H 1.16 -1.38 -2.67; H -0.18 -0.31 -3.22; C -1.47 1.25 -0.69; H -2.48 0.89 -0.42; H -1.33 2.25 -0.26; H -1.41 1.32 -1.78; C -1.39 -1.09 1.10; H -2.38 -1.01 0.65; C -0.95 0.07 1.84; H -1.66 0.91 1.88; C 0.00 0.05 3.02; H -0.55 -0.23 3.95; H 0.36 1.08 3.17; C 1.20 -0.88 2.81; H 0.97 -1.90 3.14; H 2.04 -0.54 3.43; C 1.66 -0.91 1.36; H 2.53 -0.30 1.12; C 1.28 -1.85 0.43; H 1.89 -1.94 -0.47; C 0.28 -2.97 0.67; H 0.78 -3.81 1.18; H -0.02 -3.34 -0.32; C -0.97 -2.52 1.44; H -0.83 -2.63 2.53; H -1.80 -3.20 1.19; C 2.99 2.87 -2.07; H 2.36 3.76 -1.91; H 2.77 2.47 -3.07; H 4.04 3.18 -2.03; C 2.69 1.80 -1.00; C 2.98 2.40 0.39; H 2.73 1.69 1.19; H 4.03 2.69 0.49; H 2.36 3.30 0.55; C 3.58 0.58 -1.28; H 3.40 -0.24 -0.57; H 4.65 0.86 -1.21; H 3.39 0.20 -2.29; N 1.28 1.41 -1.12; H 0.87 0.37 -1.83; H 0.72 2.24 -1.28"}]}], "rates": {"°C": [100, 200, 300, 400], "log10_rate_constant_cm3_per_molecule_and_s": {"ωB97M-V": [-38.1, -33.8, -30.7, -28.5], "PW6B95-D3(BJ)": [-38.1, -33.7, -30.7, -28.5], "PBE0-D3(BJ)": [-36.5, -32.5, -29.7, -27.6], "r²SCAN-D4": [-36.0, -32.1, -29.3, -27.3], "range": [2.1, 1.7, 1.4, 1.2]}, "ωB97M-V_log10_chance_per_collision": [-28.6, -24.3, -21.3, -19.1], "ωB97M-V_limited_at_300_°C_by": "a saddle", "ωB97M-V_tunnelling_factor_at_the_highest_saddle": [11.0, 3.5, 2.2, 1.7]}, "run_times": ["search over shapes, conformers and spins, with the learned potential OrbMol-v2, 2 runs (29 to 40 atoms): 180 to 183 s each on 16 vCPUs (AMD EPYC, Intel Xeon).", "ωB97X-D3(BJ) relaxations and vibrations, and single points in four functionals, in PySCF (29 atoms): 2,460 s on 8 vCPUs (AMD EPYC).", "search over shapes, conformers and spins, with the learned potential OrbMol-v2, 2 runs (5 to 16 atoms): 9 to 31 s each on 4 vCPUs (AMD EPYC, Intel Xeon).", "ωB97X-D3(BJ) relaxations and vibrations, and single points in four functionals, in PySCF, 2 runs (5 to 16 atoms): 15 to 340 s each on 4 vCPUs (AMD EPYC).", "ωB97X-D3(BJ) relaxations and vibrations, and single points in four functionals, in PySCF (40 atoms): 8,670 s on 16 vCPUs (AMD EPYC).", "search for a reaction's path, with the learned potential OrbMol-v2 (45 atoms): 5,209 s on 16 vCPUs (AMD EPYC).", "ωB97X-D3(BJ) saddle search and vibrations, and single points in four functionals, in PySCF (45 atoms): 20,482 s on 16 vCPUs (Intel Xeon).", "search for a reaction's path, with the learned potential OrbMol-v2 (45 atoms): 1,675 s on 32 vCPUs (Intel Xeon)."]}